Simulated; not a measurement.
{"material": "Pm-3m MgAu(100) on Ia-3d Y₃Al₅O₁₂(100)", "family": "metals on semiconductors and insulators", "design": {"substrate": "Y3Al5O12", "film": "MgAu", "fit": 1}, "method": "One abrupt interface between two stoichiometric slabs in vacuum, at 0 K, with the film strained to the substrate. Indices are on the axes of each space group's standard setting. Each crystal was relaxed beforehand in r²SCAN+rVV10 in VASP. The learned potential PET-MAD ranked its faces and endings, and with D3 chose the arrangement, and but for magnetic metals and some other magnets set the film's thinning and inner displacements and each slab's far face, which DFT holds as they are. r²SCAN+rVV10 in our DFT code (PAW, 480 eV, dipole correction) relaxed up to 6 Å on each side of the interface, and the same atoms of each slab alone, for up to three pairs of endings. The values are those of the pair with the highest work of separation less the cost of its two cuts, which is the potential's less what the bare slabs gain in DFT. Band edges are those of the unstrained bulk crystals in HSE06, plus any spin–orbit shift from r²SCAN in VASP, lined up by the atoms' potentials in each slab's middle, and followed to the interface along any field there.", "check_against_measurements": {"summary": "The barriers were compared with published measurements on 249 pairs, whatever face was measured and with a pair's two barriers related by its measured gap, and were 0.45 eV off for electrons and 0.53 for holes (root mean square), with the largest misses on wide gaps. Their differences between two substrates under one metal beat predicting none, though for electrons only narrowly without the gaps of over 5 eV, but those between two metals on one substrate didn't: they were 0.44 eV off against 0.38, though 70% of those measured at 0.2 eV or more had the right sign. The works were compared with those of 62 pairs, mostly from liquid drops on ceramics or glass and then raised by 28% (the median by which the solid metals' calculated surface energies exceed their liquids' measured surface tensions), and were 0.76 J/m² too high on average, most of all on nitrides, SiC and diamond, and their differences were worse than predicting none (1.04 against 0.54 J/m²). The dipole is unchecked. Where two metals' barriers were calculated to differ by 0.65 eV or more, the measured difference was typically a third of that, so a ranking of metals is the calculation's, and may not hold in real contacts. The 25 electron barriers that were calculated at 0.6 eV or less, with 1.5 eV or more for holes, were 0.5 eV too low on average. About a fifth of the library was added after this comparison: most of its magnets, ordered alloys and semimetals, every crystal of over 24 atoms, and those with Pr, Nd or a noble gas. Eleven electron barriers with those metals, seven of them Cr's, were then 0.77 eV off, or 0.43 without Cr on BN, which was 2.2 eV too low. Three more were stopped unfinished.", "properties": {"electron barrier": {"bar": "missed, with an error in a change of substrate of 0.63 eV, against a bar of 0.40 and 1.31 for predicting no change", "least_change_taken_as_resolved": "0.65 eV"}, "hole barrier": {"bar": "missed, with an error in a change of substrate of 0.80 eV, against a bar of 0.40 and 1.71 for predicting no change", "least_change_taken_as_resolved": "0.8 eV"}}, "failed": {"a barrier's change between two metals on one substrate": "an error of 0.44 eV, against a bar of 0.40 and 0.38 for predicting no change", "work of separation": "an error in a change of 1.04 J/m², against a bar of 0.45 and 0.54 for predicting no change"}}, "known_limit": "Against measurements of liquid metals on crystals with a gap, this method's works of separation did worse than predicting no change. They are those of ideal, clean faces, and can be many times the measured ones, above all on diamond, SiC and nitrides.", "warnings": ["Only those faces of Y₃Al₅O₁₂ that have small cells were tried, so it may have one of lower energy.", "Nothing tests how far the two crystals would react in time, or whether this interface could be grown. Other faces, endings or oxygen contents can give very different values."], "caution": "Some of these results are doubtful; see the notes after them.", "substrate": {"formula": "Y3Al5O12", "space_group": "Ia-3d", "lattice_lengths_A": [11.98, 11.98, 11.98], "face": "(100)", "cells_in_the_ending": 1, "outer_planes_before_relaxing": "YAlO, O₃ at 0.6 Å, O₈ at 1.3 Å, Y₄Al₈ at 1.8 Å (the cut goes through a plane of Y₂Al₂O₄, and leaves it partly filled, with YAlO)", "on_the_relaxed_bare_face": "each element's outermost atom lies at a depth of 0.0 Å for O, 0.3 Å for Y and 0.6 Å for Al", "hse06_gap_eV": 6.25, "r2scan_rvv10_gap_without_spin_orbit_coupling_eV": 5.06, "spin_orbit_coupling_included": true, "bare_ionisation_energy_eV": 7.69, "bare_electron_affinity_eV": 1.45}, "film": {"formula": "MgAu", "space_group": "Pm-3m", "lattice_lengths_A": [3.253, 3.253, 3.253], "face": "(100)", "cells_in_the_ending": 1, "outer_planes_before_relaxing": "Mg, Au at 1.6 Å", "on_the_relaxed_bare_face": "each element's outermost atom lies at a depth of 0.0 Å for Mg and 1.4 Å for Au", "note": "The lattice lengths are the unstrained crystal's, and the bare levels the strained film's.", "bare_work_function_eV": 3.5}, "fit": "13 cells of MgAu(100) on 1 of Y₃Al₅O₁₂(100), with [02-3] along [001], in 143.5 Å² and 384 atoms; the film is strained by +2.1% and +2.1% in the plane and −2.9% along its normal", "values": {"electron_barrier_eV": 0.98, "hole_barrier_eV": 5.26, "work_of_separation_J_per_m2": 1.51, "shortest_distance_across_A": 1.86, "interface_dipole_eV": 1.07}, "standard_errors": {}, "definitions": {"electron_barrier_eV": "The substrate's conduction edge less the Fermi level.", "hole_barrier_eV": "The Fermi level less the substrate's valence edge.", "work_of_separation_J_per_m2": "The energy to part the interface into two relaxed slabs, with the film still strained.", "shortest_distance_across_A": "The shortest distance between an atom of the substrate and one of the film.", "interface_dipole_eV": "How far joining raises the film's levels against the substrate's, from where a common vacuum level puts them."}, "search": ["the learned potential PET-MAD, with D3's dispersion, relaxed 32 placings of 2 pairs of endings, and has a work of separation of 1.74 J/m² for this one", "Y₃Al₅O₁₂ ends, before relaxing and in one cell of its face, in YAlO, O₃ at 0.6 Å, O₈ at 1.3 Å, Y₄Al₈ at 1.8 Å (the cut goes through a plane of Y₂Al₂O₄, and leaves it partly filled, with YAlO)", "MgAu ends, before relaxing and in one cell of its face, in Mg, Au at 1.6 Å"], "other_endings": ["in the same DFT with MgAu ending in Au, Mg at 1.6 Å, which ranks 0.52 J/m² behind: electron barrier 2.74 eV, hole barrier 3.51 eV, dipole +0.70 eV and work of separation 1.01 J/m², with a bare work function of 4.89 eV for MgAu and Mg–O nearest across (its joined cell's furthest atom, of Mg, moved 1.66 Å; less sure, for a rearranged joined cell)"], "bonding": "shortest distance across 1.86 Å (Mg–O, the film's atom first); contacts within 1.17 times their covalent radii and 0.7 Å of both atoms' shortest: Mg–O 9.1 per nm² at 1.86–2.38 Å, Au–Al 0.7 per nm² at 2.56 Å, Mg–Al 2.8 per nm² at 2.74–2.79 Å, Au–Y 0.7 per nm² at 3.00 Å, Mg–Y 0.7 per nm² at 3.27 Å", "structure": {"cell_A": [[11.98, 0.0, 0.0], [0.0, 11.98, 0.0], [0.0, 0.0, 48.0]], "symbols": "O Y Al O O O O O O O O O O O Y Y Y Y Al Al Al Al Al Al Al Al O O O O O O O O O O O O Y Y Al Al O O O O O O O O O O O O Y Y Y Y Al Al Al Al Al Al Al Al O O O O O O O O O O O O Y Y Al Al O O O O O O O O O O O O Y Y Y Y Al Al Al Al Al Al Al Al O O O O O O O O O O O O Y Y Al Al O O O O O O O O O O O O Y Y Y Y Al Al Al Al Al Al Al Al O O O O O O O O O O O O Y Y Al Al O O O O O O O O O O O O Y Y Y Y Al Al Al Al Al Al Al Al O O O O O O O O O O O O Y Y Al Al O O O O O O O O O O O O Y Y Y Y Al Al Al Al Al Al Al Al O O O O O O O O O O O O Y Y Al Al O O O O O O O O O O O O Y Y Y Y Al Al Al Al Al Al Al Al O O O O O O O O O O O Y Al O Au Mg Au Mg Au Mg Au Mg Au Mg Au Mg Au Mg Au Mg Au Mg Au Mg Au Mg Au Mg Au Mg Au Mg Au Mg Au Mg Au Mg Au Mg Au Mg Au Mg Au Mg Au Mg Au Mg Au Mg Au Mg Au Mg Au Mg Au Mg Au Mg Au Mg Au Mg Au Mg Au Mg Au Mg Au Mg Au Mg Au Mg Au Mg Au Mg Au Mg Au Mg Au Mg Au Mg Au Mg Au Mg Au Mg Au Mg Au Mg Au Mg Au Mg Au Mg Au Mg", "substrate_atoms": 280, "positions_from_the_learned_potential_A": [[3.44, 8.16, 7.26], [3.05, 6.22, 7.54], [8.24, 7.06, 7.92], [5.26, 6.11, 7.91], [0.71, 5.68, 7.85], [6.47, 0.23, 7.8], [1.26, 9.34, 8.45], [10.67, 3.39, 8.51], [4.76, 2.68, 8.61], [7.06, 8.28, 8.18], [2.22, 1.45, 8.76], [8.18, 5.45, 8.46], [9.74, 7.79, 8.36], [3.8, 10.69, 8.86], [6.05, 10.54, 8.94], [0.18, 7.47, 9.01], [0.06, 1.6, 9.19], [5.93, 4.47, 9.12], [9.35, 9.17, 9.43], [3.05, 2.94, 9.27], [9.17, 2.77, 9.27], [3.1, 9.03, 8.74], [6.03, 1.47, 8.87], [11.92, 4.57, 8.98], [0.69, 10.15, 9.83], [5.76, 7.37, 9.02], [3.47, 4.73, 9.38], [9.76, 1.13, 9.43], [8.44, 10.63, 9.47], [2.39, 7.2, 9.48], [4.72, 8.54, 9.76], [7.38, 2.68, 9.29], [1.11, 3.48, 9.75], [11.03, 9.41, 9.96], [0.58, 11.78, 10.3], [5.48, 0.47, 10.29], [6.52, 6.38, 10.33], [11.26, 5.71, 10.22], [8.96, 5.95, 10.58], [3.12, 0.08, 10.33], [9.02, 11.94, 10.48], [2.94, 5.94, 10.56], [8.68, 8.31, 10.88], [9.31, 3.62, 10.88], [2.22, 9.74, 10.84], [3.35, 2.39, 10.96], [6.37, 10.2, 11.45], [0.38, 7.73, 11.54], [5.65, 4.16, 11.46], [11.59, 1.82, 11.51], [1.75, 5.37, 11.74], [10.18, 11.38, 11.73], [4.16, 6.53, 11.71], [7.82, 0.64, 11.66], [1.49, 2.99, 12.11], [10.5, 8.95, 12.21], [4.47, 9.03, 11.97], [7.47, 2.96, 12.13], [5.96, 6.0, 12.06], [5.99, 0.0, 12.02], [11.97, 5.99, 12.07], [11.98, 0.04, 12.11], [10.47, 3.02, 12.1], [1.44, 8.95, 12.2], [7.48, 8.98, 12.07], [4.51, 2.98, 12.12], [10.19, 6.59, 12.46], [1.76, 0.62, 12.48], [7.78, 5.38, 12.44], [4.2, 11.36, 12.4], [5.64, 1.78, 12.74], [11.58, 4.23, 12.7], [6.32, 7.79, 12.68], [0.32, 10.18, 12.76], [3.36, 3.6, 13.29], [2.63, 8.38, 13.29], [9.35, 2.39, 13.29], [8.62, 9.59, 13.29], [3.0, 5.99, 13.58], [8.99, 0.0, 13.58], [3.0, 0.0, 13.58], [8.99, 5.99, 13.58], [11.37, 0.37, 13.86], [6.6, 11.61, 13.86], [5.38, 5.62, 13.86], [0.61, 6.36, 13.86], [7.2, 3.36, 14.47], [4.78, 9.35, 14.47], [10.77, 8.62, 14.47], [1.21, 2.63, 14.47], [8.38, 7.2, 14.71], [2.39, 10.77, 14.71], [3.6, 1.21, 14.71], [9.59, 4.78, 14.71], [0.0, 4.49, 15.08], [5.99, 1.5, 15.08], [5.99, 7.49, 15.08], [0.0, 10.48, 15.08], [3.0, 3.0, 15.08], [8.99, 8.99, 15.08], [3.0, 8.99, 15.08], [8.99, 3.0, 15.08], [0.0, 7.49, 15.08], [5.99, 10.48, 15.08], [5.99, 4.49, 15.08], [0.0, 1.5, 15.08], [9.59, 10.77, 15.45], [3.6, 7.2, 15.45], [2.39, 4.78, 15.45], [8.38, 1.21, 15.45], [10.77, 2.63, 15.68], [1.21, 8.62, 15.68], [7.2, 9.35, 15.68], [4.78, 3.36, 15.68], [6.6, 5.62, 16.29], [11.37, 6.36, 16.29], [0.61, 0.37, 16.29], [5.38, 11.61, 16.29], [3.0, 0.0, 16.57], [8.99, 5.99, 16.57], [3.0, 5.99, 16.57], [8.99, 0.0, 16.57], [2.63, 2.39, 16.86], [3.36, 9.59, 16.86], [8.62, 3.6, 16.86], [9.35, 8.38, 16.86], [0.37, 4.21, 17.47], [6.36, 1.78, 17.47], [11.61, 10.2, 17.47], [5.62, 7.77, 17.47], [7.77, 11.37, 17.7], [4.21, 5.38, 17.7], [10.2, 0.61, 17.7], [1.78, 6.6, 17.7], [7.49, 8.99, 18.07], [4.49, 3.0, 18.07], [10.48, 3.0, 18.07], [1.5, 8.99, 18.07], [0.0, 0.0, 18.07], [0.0, 5.99, 18.07], [5.99, 0.0, 18.07], [5.99, 5.99, 18.07], [4.49, 8.99, 18.07], [7.49, 3.0, 18.07], [1.5, 3.0, 18.07], [10.48, 8.99, 18.07], [4.21, 0.61, 18.44], [7.77, 6.6, 18.44], [1.78, 11.37, 18.44], [10.2, 5.38, 18.44], [11.61, 7.77, 18.68], [5.62, 10.2, 18.68], [0.37, 1.78, 18.68], [6.36, 4.21, 18.68], [9.35, 9.59, 19.28], [8.62, 2.39, 19.28], [3.36, 8.38, 19.28], [2.63, 3.6, 19.28], [8.99, 0.0, 19.57], [3.0, 5.99, 19.57], [8.99, 5.99, 19.57], [3.0, 0.0, 19.57], [5.38, 6.36, 19.85], [0.61, 5.62, 19.85], [11.37, 11.61, 19.85], [6.6, 0.37, 19.85], [1.21, 9.35, 20.46], [10.77, 3.36, 20.46], [4.78, 2.63, 20.46], [7.2, 8.62, 20.46], [2.39, 1.21, 20.7], [8.38, 4.78, 20.7], [9.59, 7.2, 20.7], [3.6, 10.77, 20.7], [5.99, 10.48, 21.07], [0.0, 7.49, 21.07], [0.0, 1.5, 21.07], [5.99, 4.49, 21.07], [8.99, 8.99, 21.07], [3.0, 3.0, 21.07], [8.99, 3.0, 21.07], [3.0, 8.99, 21.07], [5.99, 1.5, 21.07], [0.0, 4.49, 21.07], [0.0, 10.48, 21.07], [5.99, 7.49, 21.07], [3.6, 4.78, 21.44], [9.59, 1.21, 21.44], [8.38, 10.77, 21.44], [2.39, 7.2, 21.44], [4.78, 8.62, 21.67], [7.2, 2.63, 21.67], [1.21, 3.36, 21.67], [10.77, 9.35, 21.67], [0.61, 11.61, 22.28], [5.38, 0.37, 22.28], [6.6, 6.36, 22.28], [11.37, 5.62, 22.28], [8.99, 5.99, 22.56], [3.0, 0.0, 22.56], [8.99, 0.0, 22.56], [3.0, 5.99, 22.56], [8.62, 8.38, 22.85], [9.35, 3.6, 22.85], [2.63, 9.59, 22.85], [3.36, 2.39, 22.85], [6.34, 10.19, 23.47], [0.36, 7.78, 23.45], [5.61, 4.2, 23.44], [11.62, 1.79, 23.45], [1.8, 5.38, 23.74], [10.2, 11.39, 23.72], [4.19, 6.58, 23.75], [7.77, 0.63, 23.67], [1.49, 3.01, 24.02], [10.49, 9.01, 24.04], [4.48, 8.94, 23.99], [7.47, 2.97, 23.98], [5.97, 5.97, 24.04], [5.98, 0.02, 24.02], [0.02, 6.0, 24.04], [0.02, 0.02, 24.07], [10.49, 2.99, 24.03], [1.49, 8.99, 24.03], [7.49, 8.99, 24.04], [4.48, 3.02, 24.04], [10.2, 6.58, 24.42], [1.81, 0.61, 24.48], [7.75, 5.33, 24.41], [4.21, 11.42, 24.51], [5.58, 1.81, 24.69], [11.58, 4.22, 24.68], [6.37, 7.75, 24.63], [0.43, 10.23, 24.69], [3.37, 3.63, 25.27], [2.58, 8.33, 25.25], [9.35, 2.34, 25.24], [8.6, 9.65, 25.24], [3.01, 5.98, 25.76], [9.0, 11.97, 25.57], [2.97, 0.01, 25.67], [8.95, 5.98, 25.49], [11.39, 0.4, 25.85], [6.67, 11.7, 25.77], [5.38, 5.59, 25.86], [0.65, 6.37, 25.86], [7.2, 3.26, 26.51], [4.77, 9.32, 26.26], [10.88, 8.67, 26.36], [1.15, 2.62, 26.39], [8.35, 7.28, 26.5], [2.51, 10.75, 26.89], [3.52, 1.25, 26.85], [9.46, 4.78, 26.69], [11.97, 4.51, 26.96], [5.84, 1.45, 26.98], [6.08, 7.51, 26.93], [0.07, 10.53, 27.03], [2.96, 3.02, 26.94], [8.98, 9.05, 27.02], [3.01, 8.94, 26.91], [8.99, 2.96, 26.91], [0.03, 7.52, 27.05], [5.96, 10.48, 26.79], [6.03, 4.48, 27.08], [11.88, 1.56, 27.11], [9.68, 10.78, 27.35], [3.78, 7.4, 27.59], [2.27, 4.59, 27.59], [8.46, 1.26, 27.76], [10.64, 2.8, 27.69], [1.29, 8.61, 27.72], [7.12, 9.44, 27.57], [4.75, 3.38, 27.71], [6.8, 5.64, 28.16], [11.38, 6.33, 28.2], [5.31, 11.46, 28.07], [9.08, 6.26, 28.4], [9.54, 11.96, 28.68], [9.39, 8.32, 28.57], [5.6, 0.36, 40.74], [6.06, 10.03, 39.34], [5.6, 0.36, 37.66], [6.06, 10.04, 36.11], [5.6, 0.4, 34.53], [6.13, 10.21, 32.73], [5.4, 0.53, 31.13], [6.3, 10.28, 29.49], [10.21, 1.28, 40.74], [10.67, 10.96, 39.34], [10.21, 1.28, 37.66], [10.67, 10.96, 36.11], [10.23, 1.3, 34.52], [10.48, 10.89, 33.16], [10.21, 1.25, 31.35], [11.25, 10.76, 30.52], [7.44, 3.12, 40.74], [7.9, 0.82, 39.34], [7.44, 3.13, 37.66], [7.91, 0.82, 36.11], [7.44, 3.19, 34.47], [7.83, 0.94, 32.92], [7.64, 3.45, 31.39], [7.57, 1.46, 29.79], [2.83, 2.2, 40.74], [3.29, 11.88, 39.34], [2.84, 2.2, 37.66], [3.3, 11.88, 36.11], [2.85, 2.15, 34.52], [3.38, 11.88, 32.93], [2.87, 2.07, 30.99], [3.39, 11.86, 28.58], [0.07, 4.04, 40.74], [0.53, 1.74, 39.34], [0.07, 4.05, 37.66], [0.53, 1.74, 36.11], [0.12, 3.86, 34.49], [0.61, 1.47, 32.83], [0.27, 3.69, 31.15], [0.54, 1.31, 29.71], [9.28, 5.88, 40.74], [9.75, 3.58, 39.34], [9.29, 5.89, 37.66], [9.75, 3.59, 36.11], [9.25, 5.84, 34.52], [9.87, 3.58, 32.92], [9.19, 5.98, 31.35], [10.05, 3.36, 29.78], [6.52, 7.73, 40.74], [6.98, 5.43, 39.34], [6.52, 7.73, 37.66], [6.98, 5.43, 36.11], [6.45, 7.87, 34.49], [6.88, 5.58, 33.02], [6.42, 7.97, 31.1], [6.65, 5.54, 30.12], [4.68, 4.96, 40.74], [5.14, 2.66, 39.34], [4.68, 4.97, 37.66], [5.14, 2.66, 36.11], [4.59, 5.0, 34.45], [5.14, 2.74, 32.86], [4.38, 5.09, 31.33], [5.05, 2.99, 29.78], [1.91, 6.81, 40.74], [2.37, 4.5, 39.34], [1.92, 6.81, 37.66], [2.38, 4.51, 36.11], [1.97, 6.84, 34.45], [2.31, 4.35, 32.92], [1.95, 6.76, 31.4], [2.32, 4.54, 29.62], [11.13, 8.65, 40.74], [11.59, 6.35, 39.34], [11.13, 8.66, 37.66], [11.59, 6.35, 36.11], [11.22, 8.61, 34.57], [11.62, 6.13, 33.09], [11.29, 8.4, 31.67], [11.66, 6.14, 30.16], [8.36, 10.49, 40.74], [8.82, 8.19, 39.34], [8.37, 10.5, 37.66], [8.83, 8.19, 36.11], [8.21, 10.54, 34.53], [8.79, 8.18, 33.1], [8.39, 11.13, 30.89], [8.96, 8.66, 30.35], [3.76, 9.57, 40.74], [4.22, 7.27, 39.34], [3.76, 9.58, 37.66], [4.22, 7.27, 36.11], [3.82, 9.61, 34.52], [4.26, 7.42, 32.86], [4.0, 9.59, 30.92], [4.02, 7.24, 29.61], [0.99, 11.41, 40.74], [1.45, 9.11, 39.34], [0.99, 11.42, 37.66], [1.45, 9.12, 36.11], [0.99, 11.37, 34.54], [1.6, 9.24, 32.87], [1.85, 11.29, 30.76], [1.41, 8.83, 29.77]], "relaxed_positions_A": [[3.44, 8.16, 7.26], [3.05, 6.22, 7.54], [8.24, 7.06, 7.92], [5.26, 6.11, 7.91], [0.71, 5.68, 7.85], [6.47, 0.23, 7.8], [1.26, 9.34, 8.45], [10.67, 3.39, 8.51], [4.76, 2.68, 8.61], [7.06, 8.28, 8.18], [2.22, 1.45, 8.76], [8.18, 5.45, 8.46], [9.74, 7.79, 8.36], [3.8, 10.69, 8.86], [6.05, 10.54, 8.94], [0.18, 7.47, 9.01], [0.06, 1.6, 9.19], [5.93, 4.47, 9.12], [9.35, 9.17, 9.43], [3.05, 2.94, 9.27], [9.17, 2.77, 9.27], [3.1, 9.03, 8.74], [6.03, 1.47, 8.87], [11.92, 4.57, 8.98], [0.69, 10.15, 9.83], [5.76, 7.37, 9.02], [3.47, 4.73, 9.38], [9.76, 1.13, 9.43], [8.44, 10.63, 9.47], [2.39, 7.2, 9.48], [4.72, 8.54, 9.76], [7.38, 2.68, 9.29], [1.11, 3.48, 9.75], [11.03, 9.41, 9.96], [0.58, 11.78, 10.3], [5.48, 0.47, 10.29], [6.52, 6.38, 10.33], [11.26, 5.71, 10.22], [8.96, 5.95, 10.58], [3.12, 0.08, 10.33], [9.02, 11.94, 10.48], [2.94, 5.94, 10.56], [8.68, 8.31, 10.88], [9.31, 3.62, 10.88], [2.22, 9.74, 10.84], [3.35, 2.39, 10.96], [6.37, 10.2, 11.45], [0.38, 7.73, 11.54], [5.65, 4.16, 11.46], [11.59, 1.82, 11.51], [1.75, 5.37, 11.74], [10.18, 11.38, 11.73], [4.16, 6.53, 11.71], [7.82, 0.64, 11.66], [1.49, 2.99, 12.11], [10.5, 8.95, 12.21], [4.47, 9.03, 11.97], [7.47, 2.96, 12.13], [5.96, 6.0, 12.06], [5.99, 0.0, 12.02], [11.97, 5.99, 12.07], [11.98, 0.04, 12.11], [10.47, 3.02, 12.1], [1.44, 8.95, 12.2], [7.48, 8.98, 12.07], [4.51, 2.98, 12.12], [10.19, 6.59, 12.46], [1.76, 0.62, 12.48], [7.78, 5.38, 12.44], [4.2, 11.36, 12.4], [5.64, 1.78, 12.74], [11.58, 4.23, 12.7], [6.32, 7.79, 12.68], [0.32, 10.18, 12.76], [3.36, 3.6, 13.29], [2.63, 8.38, 13.29], [9.35, 2.39, 13.29], [8.62, 9.59, 13.29], [3.0, 5.99, 13.58], [8.99, 0.0, 13.58], [3.0, 0.0, 13.58], [8.99, 5.99, 13.58], [11.37, 0.37, 13.86], [6.6, 11.61, 13.86], [5.38, 5.62, 13.86], [0.61, 6.36, 13.86], [7.2, 3.36, 14.47], [4.78, 9.35, 14.47], [10.77, 8.62, 14.47], [1.21, 2.63, 14.47], [8.38, 7.2, 14.71], [2.39, 10.77, 14.71], [3.6, 1.21, 14.71], [9.59, 4.78, 14.71], [0.0, 4.49, 15.08], [5.99, 1.5, 15.08], [5.99, 7.49, 15.08], [0.0, 10.48, 15.08], [3.0, 3.0, 15.08], [8.99, 8.99, 15.08], [3.0, 8.99, 15.08], [8.99, 3.0, 15.08], [0.0, 7.49, 15.08], [5.99, 10.48, 15.08], [5.99, 4.49, 15.08], [0.0, 1.5, 15.08], [9.59, 10.77, 15.45], [3.6, 7.2, 15.45], [2.39, 4.78, 15.45], [8.38, 1.21, 15.45], [10.77, 2.63, 15.68], [1.21, 8.62, 15.68], [7.2, 9.35, 15.68], [4.78, 3.36, 15.68], [6.6, 5.62, 16.29], [11.37, 6.36, 16.29], [0.61, 0.37, 16.29], [5.38, 11.61, 16.29], [3.0, 0.0, 16.57], [8.99, 5.99, 16.57], [3.0, 5.99, 16.57], [8.99, 0.0, 16.57], [2.63, 2.39, 16.86], [3.36, 9.59, 16.86], [8.62, 3.6, 16.86], [9.35, 8.38, 16.86], [0.37, 4.21, 17.47], [6.36, 1.78, 17.47], [11.61, 10.2, 17.47], [5.62, 7.77, 17.47], [7.77, 11.37, 17.7], [4.21, 5.38, 17.7], [10.2, 0.61, 17.7], [1.78, 6.6, 17.7], [7.49, 8.99, 18.07], [4.49, 3.0, 18.07], [10.48, 3.0, 18.07], [1.5, 8.99, 18.07], [0.0, 0.0, 18.07], [0.0, 5.99, 18.07], [5.99, 0.0, 18.07], [5.99, 5.99, 18.07], [4.49, 8.99, 18.07], [7.49, 3.0, 18.07], [1.5, 3.0, 18.07], [10.48, 8.99, 18.07], [4.21, 0.61, 18.44], [7.77, 6.6, 18.44], [1.78, 11.37, 18.44], [10.2, 5.38, 18.44], [11.61, 7.77, 18.68], [5.62, 10.2, 18.68], [0.37, 1.78, 18.68], [6.36, 4.21, 18.68], [9.35, 9.59, 19.28], [8.62, 2.39, 19.28], [3.36, 8.38, 19.28], [2.63, 3.6, 19.28], [8.99, 0.0, 19.57], [3.0, 5.99, 19.57], [8.99, 5.99, 19.57], [3.0, 0.0, 19.57], [5.38, 6.36, 19.85], [0.61, 5.62, 19.85], [11.37, 11.61, 19.85], [6.6, 0.37, 19.85], [1.21, 9.35, 20.46], [10.77, 3.36, 20.46], [4.78, 2.63, 20.46], [7.2, 8.62, 20.46], [2.39, 1.21, 20.7], [8.38, 4.78, 20.7], [9.59, 7.2, 20.7], [3.6, 10.77, 20.7], [5.99, 10.48, 21.07], [0.0, 7.49, 21.07], [0.0, 1.5, 21.07], [5.99, 4.49, 21.07], [8.99, 8.99, 21.07], [3.0, 3.0, 21.07], [8.99, 3.0, 21.07], [3.0, 8.99, 21.07], [5.99, 1.5, 21.07], [0.0, 4.49, 21.07], [0.0, 10.48, 21.07], [5.99, 7.49, 21.07], [3.6, 4.78, 21.44], [9.59, 1.21, 21.44], [8.38, 10.77, 21.44], [2.39, 7.2, 21.44], [4.78, 8.62, 21.67], [7.2, 2.63, 21.67], [1.21, 3.36, 21.67], [10.77, 9.35, 21.67], [0.61, 11.61, 22.28], [5.38, 0.37, 22.28], [6.6, 6.36, 22.28], [11.37, 5.62, 22.28], [8.99, 5.99, 22.56], [3.0, 0.0, 22.56], [8.99, 0.0, 22.56], [3.0, 5.99, 22.56], [8.62, 8.38, 22.85], [9.35, 3.6, 22.85], [2.63, 9.59, 22.85], [3.36, 2.39, 22.85], [6.33, 10.19, 23.45], [0.36, 7.77, 23.44], [5.62, 4.2, 23.42], [11.63, 1.79, 23.44], [1.8, 5.38, 23.73], [10.2, 11.38, 23.7], [4.19, 6.58, 23.74], [7.76, 0.62, 23.66], [1.49, 3.02, 24.05], [10.49, 9.0, 24.07], [4.48, 8.93, 24.01], [7.47, 2.97, 24.02], [5.97, 5.97, 24.05], [5.98, 0.02, 24.04], [0.02, 5.99, 24.06], [0.02, 0.01, 24.07], [10.49, 2.98, 24.04], [1.49, 8.97, 24.04], [7.49, 8.99, 24.04], [4.49, 3.02, 24.04], [10.21, 6.57, 24.42], [1.81, 0.59, 24.47], [7.75, 5.33, 24.4], [4.21, 11.42, 24.49], [5.59, 1.8, 24.67], [11.58, 4.21, 24.67], [6.37, 7.75, 24.63], [0.42, 10.22, 24.67], [3.39, 3.64, 25.27], [2.59, 8.32, 25.25], [9.32, 2.33, 25.21], [8.61, 9.65, 25.23], [3.01, 5.97, 25.8], [9.0, 11.98, 25.58], [2.99, 0.01, 25.67], [8.96, 5.96, 25.51], [11.4, 0.37, 25.82], [6.65, 11.69, 25.77], [5.4, 5.59, 25.86], [0.65, 6.35, 25.86], [7.21, 3.27, 26.49], [4.77, 9.32, 26.27], [10.87, 8.66, 26.37], [1.21, 2.62, 26.36], [8.36, 7.27, 26.49], [2.51, 10.74, 26.86], [3.54, 1.25, 26.85], [9.48, 4.77, 26.7], [11.95, 4.48, 27.02], [5.86, 1.45, 27.03], [6.09, 7.51, 26.96], [0.07, 10.52, 27.06], [2.99, 3.02, 26.94], [8.97, 9.04, 27.01], [3.01, 8.93, 26.91], [9.02, 2.94, 26.91], [0.03, 7.51, 27.06], [5.96, 10.48, 26.81], [6.05, 4.47, 27.09], [11.97, 1.51, 27.08], [9.67, 10.77, 27.33], [3.78, 7.38, 27.57], [2.28, 4.58, 27.61], [8.46, 1.24, 27.69], [10.72, 2.71, 27.48], [1.28, 8.6, 27.72], [7.14, 9.43, 27.55], [4.77, 3.38, 27.7], [6.79, 5.65, 28.18], [11.38, 6.33, 28.21], [5.3, 11.46, 28.09], [9.08, 6.27, 28.43], [9.46, 11.94, 28.67], [9.37, 8.32, 28.57], [5.56, 0.41, 40.83], [6.02, 10.09, 39.44], [5.57, 0.42, 37.75], [6.03, 10.09, 36.2], [5.56, 0.43, 34.61], [6.12, 10.25, 32.78], [5.38, 0.57, 31.18], [6.24, 10.32, 29.56], [10.17, 1.33, 40.83], [10.63, 11.01, 39.44], [10.17, 1.34, 37.75], [10.63, 11.01, 36.2], [10.19, 1.35, 34.62], [10.46, 10.94, 33.2], [10.19, 1.33, 31.5], [11.26, 10.89, 30.53], [7.41, 3.18, 40.83], [7.87, 0.87, 39.44], [7.41, 3.18, 37.75], [7.87, 0.88, 36.2], [7.4, 3.19, 34.6], [7.79, 0.96, 32.99], [7.52, 3.46, 31.59], [7.58, 1.57, 29.84], [2.8, 2.25, 40.83], [3.26, 11.93, 39.44], [2.8, 2.26, 37.75], [3.26, 11.93, 36.2], [2.8, 2.2, 34.57], [3.36, 11.92, 32.98], [2.85, 2.12, 31.12], [3.37, 11.84, 28.57], [0.03, 4.1, 40.83], [0.49, 1.79, 39.44], [0.04, 4.1, 37.75], [0.5, 1.8, 36.2], [0.1, 3.92, 34.57], [0.6, 1.52, 32.88], [0.25, 3.75, 31.23], [0.48, 1.44, 29.78], [9.25, 5.94, 40.83], [9.71, 3.64, 39.44], [9.25, 5.95, 37.75], [9.71, 3.64, 36.2], [9.22, 5.95, 34.6], [9.8, 3.65, 33.1], [9.14, 6.11, 31.43], [9.85, 3.6, 30.16], [6.48, 7.78, 40.83], [6.95, 5.48, 39.44], [6.49, 7.79, 37.75], [6.95, 5.48, 36.2], [6.43, 7.91, 34.58], [6.84, 5.64, 33.09], [6.41, 7.97, 31.17], [6.64, 5.53, 30.14], [4.64, 5.02, 40.83], [5.1, 2.72, 39.44], [4.64, 5.02, 37.75], [5.1, 2.72, 36.2], [4.55, 5.07, 34.51], [5.07, 2.77, 32.95], [4.38, 5.14, 31.4], [4.98, 3.01, 29.82], [1.88, 6.86, 40.83], [2.34, 4.56, 39.44], [1.88, 6.87, 37.75], [2.34, 4.56, 36.2], [1.92, 6.93, 34.51], [2.29, 4.42, 32.97], [1.92, 6.83, 31.47], [2.31, 4.56, 29.66], [11.09, 8.7, 40.83], [11.55, 6.4, 39.44], [11.1, 8.71, 37.75], [11.56, 6.41, 36.2], [11.19, 8.62, 34.61], [11.6, 6.18, 33.12], [11.25, 8.48, 31.7], [11.66, 6.21, 30.18], [8.33, 10.55, 40.83], [8.79, 8.25, 39.44], [8.33, 10.55, 37.75], [8.79, 8.25, 36.2], [8.2, 10.59, 34.64], [8.75, 8.29, 33.15], [8.38, 11.23, 30.87], [8.94, 8.75, 30.34], [3.72, 9.63, 40.83], [4.18, 7.32, 39.44], [3.72, 9.63, 37.75], [4.18, 7.33, 36.2], [3.8, 9.65, 34.57], [4.22, 7.47, 32.92], [3.98, 9.61, 31.0], [3.99, 7.26, 29.63], [0.96, 11.47, 40.83], [1.42, 9.17, 39.44], [0.96, 11.47, 37.75], [1.42, 9.17, 36.2], [0.95, 11.45, 34.63], [1.56, 9.32, 32.91], [1.88, 11.38, 30.74], [1.41, 8.9, 29.8]], "largest_force_eV_per_A": 0.064}, "notes_on_the_results": {"warnings": ["Y₃Al₅O₁₂'s bare levels, and so the dipole, are those of its partly filled plane, and may be far from a real surface's. So may the line-up, where the crystals hardly bond.", "The joined cell has rearranged, moving an atom of Mg in MgAu by 1.3 Å, and another search could end elsewhere.", "In the joined cell, through much of the slab of MgAu, some distances between neighbours have changed by about 0.3 Å beyond any strain, so it may no longer have the structure that is named."]}, "run_times": ["structure search with the learned potential PET-MAD and D3 (384 atoms): 1,321 s on 16 vCPUs (AMD EPYC).", "r²SCAN+rVV10 potentials and edges of a bulk crystal in our DFT code (80 atoms): 13 s on 16 vCPUs (AMD EPYC).", "HSE06 band edges of a bulk crystal in our DFT code (80 atoms): 28 s on 60 vCPUs (AMD EPYC).", "r²SCAN+rVV10 relaxation of a slab in our DFT code, 6 runs (104 to 384 atoms): 116 to 4,156 s each on 16 vCPUs (Intel Xeon).", "r²SCAN+rVV10 single point of a slab in our DFT code, 5 runs (104 to 384 atoms): 49 to 1,244 s each on 16 vCPUs (Intel Xeon)."]}